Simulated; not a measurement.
{"material": "P6₃/mcm Zr₅Al₃C(10-10) on P-4m2 HgCdTe₂(100) [zincblende (110)]", "family": "metals on semiconductors and insulators", "design": {"substrate": "HgCdTe2", "film": "Zr5Al3C", "fit": 1}, "method": "One abrupt interface between two stoichiometric slabs in vacuum, at 0 K, with the film strained to the substrate. Indices are on the axes of each space group's standard setting. Each crystal was relaxed beforehand in r²SCAN+rVV10 in VASP. The learned potential PET-MAD ranked its faces and endings, and with D3 chose the arrangement, and but for magnetic metals and some other magnets set the film's thinning and inner displacements and each slab's far face, which DFT holds as they are. r²SCAN+rVV10 in our DFT code (PAW, 480 eV, dipole correction) relaxed up to 6 Å on each side of the interface, and the same atoms of each slab alone, for up to three pairs of endings. The values are those of the pair with the highest work of separation less the cost of its two cuts, which is the potential's less what the bare slabs gain in DFT. Band edges are those of the unstrained bulk crystals in HSE06, plus any spin–orbit shift from r²SCAN in VASP, lined up by the atoms' potentials in each slab's middle, and followed to the interface along any field there.", "check_against_measurements": {"summary": "The barriers were compared with published measurements on 249 pairs, whatever face was measured and with a pair's two barriers related by its measured gap, and were 0.45 eV off for electrons and 0.53 for holes (root mean square), with the largest misses on wide gaps. Their differences between two substrates under one metal beat predicting none, though for electrons only narrowly without the gaps of over 5 eV, but those between two metals on one substrate didn't: they were 0.44 eV off against 0.38, though 70% of those measured at 0.2 eV or more had the right sign. The works were compared with those of 62 pairs, mostly from liquid drops on ceramics or glass and then raised by 28% (the median by which the solid metals' calculated surface energies exceed their liquids' measured surface tensions), and were 0.76 J/m² too high on average, most of all on nitrides, SiC and diamond, and their differences were worse than predicting none (1.04 against 0.54 J/m²). The dipole is unchecked. Where two metals' barriers were calculated to differ by 0.65 eV or more, the measured difference was typically a third of that, so a ranking of metals is the calculation's, and may not hold in real contacts. The 25 electron barriers that were calculated at 0.6 eV or less, with 1.5 eV or more for holes, were 0.5 eV too low on average. About a fifth of the library was added after this comparison: most of its magnets, ordered alloys and semimetals, every crystal of over 24 atoms, and those with Pr, Nd or a noble gas. Eleven electron barriers with those metals, seven of them Cr's, were then 0.77 eV off, or 0.43 without Cr on BN, which was 2.2 eV too low. Three more were stopped unfinished.", "properties": {"electron barrier": {"bar": "missed, with an error in a change of substrate of 0.63 eV, against a bar of 0.40 and 1.31 for predicting no change", "least_change_taken_as_resolved": "0.65 eV"}, "hole barrier": {"bar": "missed, with an error in a change of substrate of 0.80 eV, against a bar of 0.40 and 1.71 for predicting no change", "least_change_taken_as_resolved": "0.8 eV"}}, "failed": {"a barrier's change between two metals on one substrate": "an error of 0.44 eV, against a bar of 0.40 and 0.38 for predicting no change", "work of separation": "an error in a change of 1.04 J/m², against a bar of 0.45 and 0.54 for predicting no change"}}, "known_limit": "Against measurements of liquid metals on crystals with a gap, this method's works of separation did worse than predicting no change. They are those of ideal, clean faces, and can be many times the measured ones, above all on diamond, SiC and nitrides.", "warnings": ["Spin–orbit coupling may close or invert HgCdTe₂'s gap, which these edges don't allow for, so they may be out by a few tenths of an eV.", "Under this face, HgCdTe₂'s ordered cell has planes with unlike shares of Hg and Cd, where a random alloy's are alike. So its bare levels and the values belong to this ordering and ending, and needn't be the alloy's.", "HgCdTe₂ is a small ordered cell, which stands for a crystal whose mixed atoms are usually disordered. Its gap and band edges may differ from a random one's by a few tenths of an eV.", "Nothing tests how far the two crystals would react in time, or whether this interface could be grown. Other faces, endings or oxygen contents can give very different values."], "caution": "Some of these results are doubtful; see the notes after them.", "substrate": {"formula": "HgCdTe2", "space_group": "P-4m2", "lattice_lengths_A": [4.609, 4.609, 6.555], "face": "(100)", "cells_in_the_ending": 1, "outer_planes_before_relaxing": "HgTe, CdTe at 2.3 Å", "on_the_relaxed_bare_face": "each element's outermost atom lies at a depth of 0.0 Å for Te, 0.8 Å for Hg and 2.4 Å for Cd", "hse06_gap_eV": 0.43, "r2scan_rvv10_gap_without_spin_orbit_coupling_eV": 0.29, "spin_orbit_coupling_included": true, "bare_ionisation_energy_eV": 5.21, "bare_electron_affinity_eV": 4.77}, "film": {"formula": "Zr5Al3C", "space_group": "P6_3/mcm", "lattice_lengths_A": [8.297, 8.297, 5.617], "face": "(10-10)", "cells_in_the_ending": 1, "outer_planes_before_relaxing": "Al₂, Zr₂ at 0.5 Å, Zr₂ at 1.3 Å, Zr₂Al₂C₂ at 2.9 Å", "on_the_relaxed_bare_face": "each element's outermost atom lies at a depth of 0.0 Å for Al, 0.4 Å for Zr and 2.9 Å for C", "note": "The lattice lengths are the unstrained crystal's, and the bare levels the strained film's.", "bare_work_function_eV": 4.58}, "fit": "2 cells of Zr₅Al₃C(10-10) on 3 of HgCdTe₂(100), with [1-210] along [011], in 90.6 Å² and 132 atoms; the film is strained by +0.7% and −3.4% in the plane and +0.9% along its normal", "values": {"electron_barrier_eV": -0.48, "hole_barrier_eV": 0.91, "work_of_separation_J_per_m2": 1.7, "shortest_distance_across_A": 2.61, "interface_dipole_eV": 0.29}, "standard_errors": {"electron_barrier_eV": 0.48, "hole_barrier_eV": 0.48, "interface_dipole_eV": 0.48}, "definitions": {"electron_barrier_eV": "The substrate's conduction edge less the Fermi level.", "hole_barrier_eV": "The Fermi level less the substrate's valence edge.", "work_of_separation_J_per_m2": "The energy to part the interface into two relaxed slabs, with the film still strained.", "shortest_distance_across_A": "The shortest distance between an atom of the substrate and one of the film.", "interface_dipole_eV": "How far joining raises the film's levels against the substrate's, from where a common vacuum level puts them.", "standard_errors": "Rough allowances for tied endings, a field in a slab, charge in r²SCAN's bands or a semimetal's gap on the k-mesh. They aren't statistical, and leave out the method's own error."}, "search": ["the learned potential PET-MAD, with D3's dispersion, relaxed 32 placings of 2 pairs of endings, and has a work of separation of 1.94 J/m² for this one", "HgCdTe₂ ends, before relaxing and in one cell of its face, in HgTe, CdTe at 2.3 Å", "Zr₅Al₃C ends, before relaxing and in one cell of its face, in Al₂, Zr₂ at 0.5 Å, Zr₂ at 1.3 Å, Zr₂Al₂C₂ at 2.9 Å", "HgCdTe₂'s indices are on its ordered cell's axes, and its (100) is the (110) face of its parent zincblende"], "other_endings": ["in the same DFT with HgCdTe₂ ending in CdTe, HgTe at 2.3 Å, which ranks 0.16 J/m² behind: electron barrier −0.56 eV, hole barrier 0.99 eV, dipole +0.48 eV and work of separation 1.54 J/m², with a bare ionisation energy of 5.10 eV for HgCdTe₂ and Al–Te nearest across (its joined cell's furthest atom, of Cd, moved 1.99 Å; less sure, for charge in r²SCAN's own bands, a negative barrier and a rearranged joined cell)"], "bonding": "shortest distance across 2.61 Å (Al–Hg, the film's atom first); contacts within 1.17 times their covalent radii and 0.7 Å of both atoms' shortest: Al–Hg 4.4 per nm² at 2.61–2.77 Å, Al–Te 2.2 per nm² at 2.76–2.95 Å, Zr–Te 8.8 per nm² at 2.91–3.07 Å, Zr–Hg 7.7 per nm² at 2.93–3.47 Å", "structure": {"cell_A": [[4.609, 6.555, 0.0], [-9.218, 6.555, 0.0], [0.0, 0.0, 50.4]], "symbols": "Cd Te Hg Te Cd Te Hg Te Cd Te Hg Te Cd Te Hg Te Cd Te Hg Te Cd Te Hg Te Cd Te Hg Te Cd Te Hg Te Cd Te Hg Te Cd Te Hg Te Cd Te Hg Te Cd Te Hg Te Cd Te Hg Te Cd Te Hg Te Cd Te Hg Te Al Al Zr Zr Zr Zr Zr Zr Al Al C C Zr Zr Zr Zr Al Al Al Al Zr Zr Zr Zr Zr Zr Al Al C C Zr Zr Zr Zr Al Al Al Al Zr Zr Zr Zr Zr Zr Al Al C C Zr Zr Zr Zr Al Al Al Al Zr Zr Zr Zr Zr Zr Al Al C C Zr Zr Zr Zr Al Al", "substrate_atoms": 60, "positions_from_the_learned_potential_A": [[-2.3, 9.4, 8.08], [-4.61, 8.07, 7.26], [-4.61, 6.68, 9.68], [-6.91, 4.98, 9.85], [-2.3, 9.83, 12.11], [-4.61, 8.2, 12.11], [-4.61, 6.56, 14.41], [-2.3, 11.46, 14.41], [-2.3, 9.83, 16.71], [-4.61, 8.2, 16.71], [-4.61, 6.56, 19.02], [-2.3, 11.46, 19.02], [-2.3, 9.83, 21.32], [-4.61, 8.2, 21.32], [-4.61, 6.56, 23.63], [-2.3, 11.46, 23.63], [-2.08, 9.93, 25.96], [-4.49, 8.44, 25.67], [-4.45, 7.04, 27.99], [-1.99, 11.17, 28.68], [-6.91, 9.4, 8.08], [0.0, 1.51, 7.26], [0.0, 0.12, 9.68], [2.31, 4.98, 9.85], [2.3, 3.28, 12.11], [-0.0, 1.65, 12.11], [0.0, 0.0, 14.41], [2.3, 4.91, 14.41], [2.3, 3.28, 16.71], [-0.0, 1.65, 16.71], [0.0, 0.0, 19.02], [2.3, 4.91, 19.02], [2.3, 3.28, 21.32], [-0.0, 1.65, 21.32], [0.0, 0.0, 23.63], [2.3, 4.91, 23.63], [2.16, 3.11, 25.77], [-0.12, 1.5, 26.01], [3.36, 7.42, 28.63], [-6.81, 9.52, 28.76], [-2.3, 2.85, 8.08], [0.0, 8.07, 7.26], [0.0, 6.68, 9.68], [-2.3, 4.98, 9.85], [-2.3, 3.28, 12.11], [0.0, 8.2, 12.11], [0.0, 6.56, 14.41], [-2.3, 4.91, 14.41], [-2.3, 3.28, 16.71], [0.0, 8.2, 16.71], [0.0, 6.56, 19.02], [-2.3, 4.91, 19.02], [-2.3, 3.28, 21.32], [0.0, 8.2, 21.32], [0.0, 6.56, 23.63], [-2.3, 4.91, 23.63], [-2.27, 3.33, 25.92], [0.1, 8.18, 26.06], [0.47, 7.01, 28.69], [-2.01, 5.11, 28.24], [-2.07, 5.73, 43.13], [-1.66, 1.59, 43.14], [2.77, 5.3, 42.71], [0.44, 6.93, 42.48], [-0.16, 3.58, 41.77], [-3.55, 3.72, 41.77], [-1.94, 5.94, 40.21], [-1.77, 1.36, 40.21], [-0.38, 8.44, 40.22], [1.28, 5.42, 40.22], [0.45, 2.01, 40.19], [-1.86, 3.65, 40.19], [-3.55, 3.73, 38.59], [-0.16, 3.58, 38.59], [2.75, 5.3, 37.74], [0.45, 6.93, 37.89], [-1.66, 1.57, 37.32], [-2.05, 5.75, 37.31], [0.26, 9.02, 35.89], [0.64, 4.84, 35.89], [0.45, 2.01, 35.46], [-1.86, 3.66, 35.32], [2.12, 6.85, 34.61], [-1.24, 6.99, 34.61], [0.34, 9.22, 32.99], [0.54, 4.62, 32.95], [-2.67, 5.13, 32.93], [-1.11, 2.16, 33.02], [2.76, 5.31, 33.02], [0.43, 6.92, 32.97], [-1.26, 7.01, 31.43], [2.13, 6.86, 31.38], [0.43, 1.98, 30.69], [-1.9, 3.54, 30.65], [0.74, 4.72, 30.1], [0.0, 9.17, 30.16], [-6.68, 9.01, 43.13], [-6.27, 4.86, 43.14], [-1.84, 8.57, 42.71], [-4.16, 10.21, 42.48], [-4.77, 6.86, 41.77], [-8.16, 7.0, 41.77], [-6.55, 9.22, 40.21], [-6.38, 4.64, 40.21], [-4.99, 11.71, 40.22], [-3.33, 8.7, 40.22], [-4.16, 5.29, 40.19], [-6.46, 6.93, 40.19], [-8.16, 7.0, 38.59], [-4.77, 6.86, 38.59], [-1.86, 8.57, 37.74], [-4.16, 10.21, 37.89], [-6.27, 4.85, 37.32], [-6.66, 9.02, 37.31], [-4.35, 12.29, 35.89], [-3.97, 8.12, 35.89], [-4.16, 5.29, 35.46], [-6.47, 6.93, 35.32], [-2.45, 10.15, 34.63], [-5.86, 10.29, 34.64], [-4.24, 12.51, 33.0], [-4.07, 7.92, 33.03], [-7.18, 8.37, 32.98], [-5.66, 5.5, 32.91], [-1.86, 8.56, 33.05], [-4.15, 10.21, 33.09], [-5.82, 10.28, 31.48], [-2.47, 10.17, 31.48], [-4.13, 5.34, 30.41], [-6.44, 7.04, 30.48], [-3.84, 8.17, 30.27], [-4.3, 12.24, 30.16]], "relaxed_positions_A": [[-2.3, 9.4, 8.08], [-4.61, 8.07, 7.26], [-4.61, 6.68, 9.68], [-6.91, 4.98, 9.85], [-2.3, 9.83, 12.11], [-4.61, 8.2, 12.11], [-4.61, 6.56, 14.41], [-2.3, 11.46, 14.41], [-2.3, 9.83, 16.71], [-4.61, 8.2, 16.71], [-4.61, 6.56, 19.02], [-2.3, 11.46, 19.02], [-2.3, 9.83, 21.32], [-4.61, 8.2, 21.32], [-4.61, 6.56, 23.63], [-2.3, 11.46, 23.63], [-2.06, 9.93, 25.99], [-4.49, 8.45, 25.65], [-4.41, 7.01, 27.98], [-1.93, 11.23, 28.65], [-6.91, 9.4, 8.08], [0.0, 1.51, 7.26], [0.0, 0.12, 9.68], [2.31, 4.98, 9.85], [2.3, 3.28, 12.11], [0.0, 1.65, 12.11], [0.0, 0.0, 14.41], [2.3, 4.91, 14.41], [2.3, 3.28, 16.71], [0.0, 1.65, 16.71], [0.0, 0.0, 19.02], [2.3, 4.91, 19.02], [2.3, 3.28, 21.32], [0.0, 1.65, 21.32], [0.0, 0.0, 23.63], [2.3, 4.91, 23.63], [2.15, 3.1, 25.78], [-0.1, 1.45, 26.0], [3.28, 7.3, 28.62], [-6.8, 9.51, 28.74], [-2.3, 2.85, 8.08], [0.0, 8.07, 7.26], [0.0, 6.68, 9.68], [-2.3, 4.98, 9.85], [-2.3, 3.28, 12.11], [0.0, 8.2, 12.11], [0.0, 6.56, 14.41], [-2.3, 4.91, 14.41], [-2.3, 3.28, 16.71], [0.0, 8.2, 16.71], [0.0, 6.56, 19.02], [-2.3, 4.91, 19.02], [-2.3, 3.28, 21.32], [0.0, 8.2, 21.32], [0.0, 6.56, 23.63], [-2.3, 4.91, 23.63], [-2.24, 3.29, 25.93], [0.1, 8.16, 26.05], [0.44, 7.03, 28.7], [-1.98, 5.11, 28.21], [-2.08, 5.74, 43.12], [-1.67, 1.59, 43.13], [2.76, 5.3, 42.7], [0.43, 6.94, 42.47], [-0.17, 3.59, 41.76], [-3.56, 3.73, 41.76], [-1.95, 5.95, 40.2], [-1.78, 1.37, 40.2], [-0.39, 8.44, 40.21], [1.27, 5.43, 40.21], [0.44, 2.02, 40.18], [-1.86, 3.66, 40.18], [-3.56, 3.74, 38.58], [-0.17, 3.59, 38.58], [2.74, 5.31, 37.74], [0.44, 6.94, 37.88], [-1.67, 1.58, 37.31], [-2.06, 5.75, 37.31], [0.25, 9.03, 35.88], [0.63, 4.85, 35.88], [0.44, 2.02, 35.45], [-1.87, 3.66, 35.31], [2.1, 6.85, 34.58], [-1.25, 6.99, 34.58], [0.35, 9.23, 32.96], [0.53, 4.61, 32.92], [-2.68, 5.14, 32.92], [-1.11, 2.15, 33.0], [2.75, 5.31, 33.02], [0.43, 6.92, 32.93], [-1.26, 7.04, 31.41], [2.12, 6.84, 31.37], [0.42, 1.98, 30.63], [-1.92, 3.51, 30.64], [0.73, 4.71, 30.03], [-0.05, 9.21, 30.1], [-6.69, 9.02, 43.12], [-6.28, 4.87, 43.13], [-1.85, 8.58, 42.7], [-4.17, 10.22, 42.47], [-4.78, 6.87, 41.76], [-8.17, 7.0, 41.76], [-6.56, 9.22, 40.2], [-6.39, 4.65, 40.2], [-5.0, 11.72, 40.21], [-3.34, 8.71, 40.21], [-4.17, 5.3, 40.18], [-6.47, 6.94, 40.18], [-8.17, 7.01, 38.58], [-4.78, 6.87, 38.58], [-1.87, 8.58, 37.74], [-4.17, 10.21, 37.88], [-6.28, 4.85, 37.31], [-6.67, 9.03, 37.31], [-4.36, 12.3, 35.88], [-3.98, 8.13, 35.88], [-4.17, 5.3, 35.45], [-6.48, 6.94, 35.31], [-2.45, 10.15, 34.61], [-5.87, 10.29, 34.62], [-4.24, 12.52, 32.98], [-4.09, 7.94, 32.99], [-7.21, 8.4, 32.97], [-5.66, 5.51, 32.91], [-1.87, 8.57, 33.01], [-4.15, 10.23, 33.06], [-5.84, 10.31, 31.46], [-2.48, 10.19, 31.47], [-4.11, 5.37, 30.4], [-6.46, 7.04, 30.52], [-3.87, 8.24, 30.21], [-4.29, 12.22, 30.12]], "largest_force_eV_per_A": 0.048}, "notes_on_the_results": {"warnings": ["The Fermi level has reached r²SCAN's own conduction band, whose carriers hold it back, so the barriers are less sure. The edges are read just behind the relaxed atoms.", "A negative barrier's size isn't reliable, since the edges were corrected after the charge had settled, and the k-mesh misses the band's extremum. It means that there is little or no barrier, and that the other is about the gap.", "The joined cell has rearranged, moving an atom of Te in HgCdTe₂ by 2.0 Å, and another search could end elsewhere.", "The crystals have begun to react or mix, and the values include that. These atoms have lost at least half of their shortest bonds to their own crystal, and are bonded to the other: 1 Hg of HgCdTe₂ (from Te to Al)."]}, "run_times": ["structure search with the learned potential PET-MAD and D3 (132 atoms): 299 s on 16 vCPUs (AMD EPYC).", "r²SCAN+rVV10 potentials and edges of a bulk crystal in our DFT code (4 atoms): 4 s on 16 vCPUs (AMD EPYC).", "HSE06 band edges of a bulk crystal in our DFT code (4 atoms): 8 s on 16 vCPUs (AMD EPYC).", "r²SCAN+rVV10 relaxation of a slab in our DFT code, 5 runs (60 to 132 atoms): 38 to 1,181 s each on 16 vCPUs (AMD EPYC, Intel Xeon).", "r²SCAN+rVV10 single point of a slab in our DFT code, 5 runs (60 to 132 atoms): 73 to 526 s each on 16 vCPUs (AMD EPYC, Intel Xeon)."]}